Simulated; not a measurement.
{"formula": "BaZnAl3", "space_group": "I4mm", "property": "plasma frequency and Fermi velocity", "method": {"name": "r²SCAN", "program": "The DFT code and BoltzTraP2 26.3.1", "known_error": "In our tests on 28 metals, its plasma frequencies missed the measured ones by 13% in the median and were mostly too high, most of all in the magnets Fe and FeSn, at 1.7 and 2.6 times the measured."}, "notes": ["BoltzTraP2 interpolated the bands from 444 irreducible k-points. The sums over the Fermi surface are at 300 K, without spin–orbit coupling. The plasma frequency is Drude's, unscreened. All electrons are taken to have one mean free path λ, which isn't calculated. Correlations that make electrons heavier are left out."], "values": {"plasma_frequency_eV": 4.5, "rms_fermi_velocity_1e5_m_per_s": 7.21, "resistivity_times_mean_free_path_1e-16_ohm_m2": 18.7, "lowest_plasma_frequency_eV": 3.47, "highest_plasma_frequency_eV": 4.94, "resistivity_times_mean_free_path_along_best_axis_1e-16_ohm_m2": 16.5, "resistivity_times_mean_free_path_along_worst_axis_1e-16_ohm_m2": 26.0}, "structure": {"cell": {"a": 4.443, "c": 11.504}, "sites": [["Ba", "2a", 0, 0, 0], ["Zn", "2a", 0, 0, 0.3819], ["Al", "2a", 0, 0, 0.6157], ["Al", "4b", 0, 0.5, 0.2535]], "relaxed_in": "r²SCAN", "starting_structure": "a guess, made by putting other elements into another crystal's structure, and relaxing or resizing it with learned potentials"}, "ground_state": {"method": "r²SCAN", "program": "dft", "energy_above_hull_meV_per_atom": 0, "magnetic_order": "none"}, "notes_on_the_results": {"notes": ["The plasma frequency is 4.94 eV in the ab plane and 3.47 along c, with a root mean square of 4.50. On their own k-mesh, these sums have 0.34 states per eV and atom at the Fermi level.", "The resistivity times λ is 16.5 × 10⁻¹⁶ Ω m² in the ab plane and 26.0 along c, with a harmonic mean of 18.7."]}, "run_times": {"this_property": ["r²SCAN single point with band energies, 4 runs (5 atoms, 400 k-points): from 9 s (bands at 87 k-points) to 23 s (bands at 320 k-points) on 4 vCPUs (AMD EPYC), summing to 67 s.", "r²SCAN single point with band energies (5 atoms, 400 k-points, bands at 444 k-points): 8 s on 16 vCPUs (AMD EPYC).", "BoltzTraP2, band interpolation and Boltzmann transport, 3 runs (5 atoms, 4 bands): from 8 s (87 irreducible k-points) to 9 s (444 irreducible k-points) on 4 vCPUs (Intel Xeon), summing to 26 s.", "Together these used 8.3 vCPU-minutes."]}}